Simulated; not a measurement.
{"film": "amorphous In–W oxide (In:W = 5:1)", "defect": "an oxygen vacancy", "series": "Oxygen vacancies in amorphous In–W oxide (In:W = 5:1), from site to site", "method": "Plane-wave PAW DFT in our DFT code, at the one k-point (¼, ¼, ¼) and at the film's own fixed lattice. r²SCAN found the structures, with the middle of a smooth cutoff at 330 eV in the searches and then at 540 eV. HSE06, DD-PBE0 and HISS are single points at those structures, at 510 eV. DD-PBE0 has 1/ε∞ = 0.258 of exact exchange, by the film's calculated ε∞, and HISS is a double range-separated hybrid. An even number of electrons was relaxed without spin, and then tested for a lower magnetic state in r²SCAN, but in the hybrids' single points only at saddles with a narrow gap, and where W has about a fifth or more of r²SCAN's highest filled level. \"HSE06, relaxed\" is no single point, but has each structure converged again in HSE06. At each charge DFT relaxed starting structures about the site, and for a full shell that stayed there a learned potential proposed more. The lowest form at the site was taken, which needn't be the lowest in the cell. Where hops were searched, it then settled, step by step, into any lower minimum that it reaches with its electrons kept, either over less than 0.2 eV or, if that minimum is no hop away, by a way no higher than its lowest hop. Values are for the settled form unless they say otherwise. No search was made for single electrons on one or two W ions, which r²SCAN may not hold. A vacancy lies at that O site of the perfect film which is left over when all O are matched to those by the least movement, so it can move while trapped electrons stay on some of the same metals. An ionised one often settles at another site, and its main level then includes that move. Annealing, which wasn't done, would let an ionised one find lower sites and the glass close up further about it, and so raise its levels. Where no other start held two electrons, some moved metals or an O by 1 to 3 Å to make room for them, and how fast such a form arises is unknown. A hop moves an O or H by over 1.5 Å to another site, or changes what an H is bonded to. It keeps any trapped electrons at every minimum and saddle on its way, and in r²SCAN has a barrier back of at least 0.15 eV. Its barrier is r²SCAN's highest saddle over the start, with no zero-point energy or correction for images. Where it has several, those within 0.1 eV of that one were tested too, and some lower ones, as where its prefactor is large. Its rate adds the waiting time over any of them that lengthens the wait by a quarter or more in some method. An untested one may still be the slowest. A rate is along that one way, and counts no time in any minimum but the start. A hop's end may fall further. A single hop may be undone, so these aren't the activation energies of diffusion. Climbing-image nudged elastic bands (NEBs) ran towards the likeliest neighbouring minima. A saddle was sought at each hump, and any that converged was relaxed down both sides, until saddles, or NEBs with no hump, joined the two ends, or a few rounds had run. The lowest hops found are given, with each sort of end in turn. Rates are from harmonic transition-state theory with quantum modes and no thermal expansion, times Skodje and Truhlar's tunnelling factor for a parabolic barrier. A prefactor is one saddle's rate divided by exp(−barrier/kT), so it includes the zero-point energy, which the barrier leaves out. Every method's rate has r²SCAN's prefactor, in which any other mode within 15 cm⁻¹ of zero counts as 15. The modes are the whole cell's, at the lower cutoff. Structures and charges are r²SCAN's. A metal counts as bonded to O and to H within 2.65 and 2.45 Å for In and 2.55 and 2.25 Å for W. A bond to O is broken or made if it passes that by 0.15 Å on both sides. Coordinates are in Å from the O, the vacant site, the H or the middle of two H.", "film's_making": "The film is modelled by 6 cubic and periodic cells of 165 atoms, with no surface and no hydrogen of their own. They're fully oxidised (In at +3, W at +6), so no cation dopes them, and they have no carriers. A learned potential cooled each from a melt, at 30 K/ps from 1,900 to 700 K, at no pressure. Its cations began mixed at random, and cells so small can't show whether they would separate. r²SCAN relaxed the cells to zero pressure, though a cube keeps a shear stress, mostly of 1 to 2 GPa, and aged them: it put a vacancy (neutral, and +2) or a proton at each O, or a hydride beside each metal atom, relaxed, undid that and relaxed again, and kept forms that were over 0.04 eV lower with no O–O or metal–metal bond. A wider search can still find lower ones. A sputtered or ALD film isn't made so, and its structure may differ.", "known_errors": "A random sample of defects was repeated, across some tens of amorphous oxides of In or Sn with various other cations. At the same structures, 55 r²SCAN barriers differed in VASP by 0.04 eV (root mean square; 5% of their mean). Against the RPA at the same structures, 227 barriers differed by 14% of their mean in r²SCAN, 8% in HSE06, 7% in DD-PBE0 and 18% in HISS (root mean squares). On average r²SCAN's were 7% lower, and HISS's 7% higher. The following tests are of the same methods in amorphous In–Ga–Zn oxides, and not in this film. At 34 sites r²SCAN's search was repeated with twice the effort and another seed. Of their 50 lowest barriers, 37 stayed within 0.05 eV. The rest moved by a median of 24%, and three several-fold, mostly as the defect began in another form. At the full cutoff and with opposite finite differences, 12 hops' r²SCAN prefactors moved by 0.08 of a decade (root mean square; 20%), but the harmonic approximation itself wasn't tested. Converged again in cells eight times as large, in r²SCAN at the lower cutoff, 61 barriers moved by 0.10 eV (root mean square; 12% of their mean), and most where the defect rearranges the film widely. Nine more had saddles whose filled level lay over r²SCAN's conduction edge or within 0.3 eV of it, and at least four of those ionised. Even with their electrons kept at the defect, the nine fell by 25% on average (17% in HSE06 at those structures), and two by over 75%. ", "lab_check": "Nothing that this method gives for defects in this film has been checked against measurements. Against six measured amorphous oxides with Sn or Mg, HSE06's gaps were on average 31% too narrow, and HISS's and DD-PBE0's 12 and 15% off (root mean squares). What follows is of the same method in oxides of In, Ga and Zn alone. We found no measured barrier or rate that is known to be this defect's, so these values are unchecked. Models of films' anneals and transistors' drift that were built on like calculations have missed their tests against measurements.", "cell": {"atoms": "In50 W10 O105", "side_Å": 13.13, "film's_density_g/cm³": 6.73}, "site": "cell 3, site 117 (In3), an O that was chosen at random, apart from its cell's others", "charges": [{"charge": "+2", "start": {"vacant_O_site_in_the_perfect_film": {"its_metals_(and_how_many_O_each_has)": "In at 2.03 Å (5 O), In at 2.06 Å (5 O), In at 2.28 Å (5 O)", "Bader_charge_e": -1.25, "electron's_potential_energy_over_the_mean_at_O_eV": 0.62}}, "search": "12 relaxations at neighbouring places, 22 NEBs and 22 saddles", "hops": [{"hop": "the vacancy moves", "saddles_on_the_way": 2, "film's_change": {"furthest_move": "O by 2.56 Å", "move_over_0.5_Å": "15 O and 8 In", "bonds_broken": "13 In–O and 1 W–O", "bonds_made": "13 In–O"}, "saddle": {"its_unstable_mode_moves_most": "O", "moving_O's_metals": "In at 2.02 Å (4 O), In at 2.18 Å (5 O)", "atoms_within_3.5_Å_of_the_moving_O_xyz": "O 0.00 0.00 0.00; In -0.27 -0.91 -1.79; In -1.20 1.72 0.62; W 2.46 -0.64 0.50; O 2.55 0.51 -0.96; O 1.58 -1.06 2.06; O -0.59 1.05 2.60; O 0.54 2.87 0.75; In -0.31 -0.96 3.03; O -2.28 -1.27 2.10; O 2.49 -2.27 -0.21; O 0.39 -2.90 -1.82; O 0.25 0.12 -3.47", "imaginary_wavenumber_cm⁻¹": 38}, "end": {"metals_about_the_emptied_site": "In2W"}, "end_over_the_start_eV": {"r²SCAN": -0.65, "HSE06": -0.77, "DD-PBE0": -0.78, "HISS": -0.8, "HSE06, relaxed": -0.78}, "barrier_eV": {"r²SCAN": 0.25, "HSE06": 0.22, "DD-PBE0": 0.22, "HISS": 0.29, "HSE06, relaxed": 0.26}, "barrier's_range_across_methods": {"eV": 0.07, "percent_of_their_mean": 29}, "zero-point_change_eV": 0.0, "other_saddles_that_slow_it": [{"over_r²SCAN's_highest_eV": {"r²SCAN": -0.1, "HSE06": -0.13, "DD-PBE0": -0.13, "HISS": -0.25}, "imaginary_wavenumber_cm⁻¹": 58, "zero-point_change_eV": 0.01, "prefactor_THz": {"100 °C": 2.8, "250 °C": 3.0, "400 °C": 3.2}}], "rates": {"100 °C": {"prefactor_THz": 6.6, "log10_of_the_rate_per_second": {"r²SCAN": 9.4, "HSE06": 9.9, "DD-PBE0": 9.8, "HISS": 8.9, "HSE06, relaxed": 9.3}, "range_in_decades": 1.0}, "250 °C": {"prefactor_THz": 6.9, "log10_of_the_rate_per_second": {"r²SCAN": 10.3, "HSE06": 10.7, "DD-PBE0": 10.7, "HISS": 10.0, "HSE06, relaxed": 10.3}, "range_in_decades": 0.6}, "400 °C": {"prefactor_THz": 7.1, "log10_of_the_rate_per_second": {"r²SCAN": 10.8, "HSE06": 11.1, "DD-PBE0": 11.1, "HISS": 10.7, "HSE06, relaxed": 10.8}, "range_in_decades": 0.5}}, "notes": ["Its rates count the other saddle given too, while the barrier and the prefactor beside them are those of r²SCAN's highest alone. A height over it is from single points at both saddles, as the search left them, with spin tested only at a narrow gap. Relaxed HSE06 takes HSE06's."]}, {"hop": "the vacancy moves", "saddles_on_the_way": 2, "film's_change": {"furthest_move": "O by 2.91 Å", "move_over_0.5_Å": "7 O and 4 In", "bonds_broken": "7 In–O", "bonds_made": "9 In–O"}, "saddle": {"its_unstable_mode_moves_most": "O", "moving_O's_metals": "In at 1.94 Å (4 O), In at 2.07 Å (6 O)", "atoms_within_3.5_Å_of_the_moving_O_xyz": "O 0.00 0.00 0.00; In 0.48 -0.41 1.84; In -1.57 0.95 -0.97; O -1.01 -0.42 -2.41; O 2.25 0.77 1.72; O -2.96 0.21 0.48; O -1.01 0.75 3.03; O -0.67 2.70 -1.85; O 2.77 1.55 -1.41", "imaginary_wavenumber_cm⁻¹": 81}, "end": {"metals_about_the_emptied_site": "In4"}, "end_over_the_start_eV": {"r²SCAN": -0.31, "HSE06": -0.33, "DD-PBE0": -0.32, "HISS": -0.22, "HSE06, relaxed": -0.31}, "barrier_eV": {"r²SCAN": 0.67, "HSE06": 0.63, "DD-PBE0": 0.63, "HISS": 0.71, "HSE06, relaxed": 0.63}, "barrier's_range_across_methods": {"eV": 0.08, "percent_of_their_mean": 12}, "zero-point_change_eV": -0.01, "rates": {"100 °C": {"prefactor_THz": 36.0, "log10_of_the_rate_per_second": {"r²SCAN": 4.5, "HSE06": 5.1, "DD-PBE0": 5.0, "HISS": 4.0, "HSE06, relaxed": 5.0}, "range_in_decades": 1.1}, "250 °C": {"prefactor_THz": 37.0, "log10_of_the_rate_per_second": {"r²SCAN": 7.1, "HSE06": 7.5, "DD-PBE0": 7.5, "HISS": 6.8, "HSE06, relaxed": 7.5}, "range_in_decades": 0.8}, "400 °C": {"prefactor_THz": 38.0, "log10_of_the_rate_per_second": {"r²SCAN": 8.6, "HSE06": 8.9, "DD-PBE0": 8.8, "HISS": 8.3, "HSE06, relaxed": 8.9}, "range_in_decades": 0.6}}}, {"hop": "the vacancy moves", "saddles_on_the_way": 2, "film's_change": {"furthest_move": "O by 1.75 Å", "move_over_0.5_Å": "9 O and 1 In", "bonds_broken": "6 In–O", "bonds_made": "8 In–O"}, "saddle": {"its_unstable_mode_moves_most": "O", "moving_O's_metals": "In at 2.06 Å (6 O), In at 2.07 Å (6 O)", "atoms_within_3.5_Å_of_the_moving_O_xyz": "O 0.00 0.00 0.00; In -1.02 -1.69 -0.59; In -1.05 1.73 0.46; O -2.21 1.06 -1.57; O 0.38 2.24 1.97; In -0.27 0.79 -2.93; O 0.04 -1.44 -2.75; O -2.29 -1.72 1.20; O -2.42 0.81 1.89; O 0.34 -3.18 -0.10; O 2.73 -1.42 -0.99; In 0.79 0.59 3.14; In 2.09 -2.47 0.63; O 1.57 1.73 -2.43; In 3.06 0.56 -1.52; O -0.23 3.41 -0.59", "imaginary_wavenumber_cm⁻¹": 114}, "end": {"metals_about_the_emptied_site": "In3"}, "end_over_the_start_eV": {"r²SCAN": 0.1, "HSE06": 0.16, "DD-PBE0": 0.17, "HISS": 0.36, "HSE06, relaxed": 0.16}, "barrier_eV": {"r²SCAN": 0.69, "HSE06": 0.73, "DD-PBE0": 0.74, "HISS": 0.81, "HSE06, relaxed": 0.74}, "barrier's_range_across_methods": {"eV": 0.12, "percent_of_their_mean": 16}, "zero-point_change_eV": -0.01, "rates": {"100 °C": {"prefactor_THz": 8.1, "log10_of_the_rate_per_second": {"r²SCAN": 3.5, "HSE06": 3.1, "DD-PBE0": 3.0, "HISS": 1.9, "HSE06, relaxed": 2.9}, "range_in_decades": 1.6}, "250 °C": {"prefactor_THz": 8.0, "log10_of_the_rate_per_second": {"r²SCAN": 6.2, "HSE06": 5.9, "DD-PBE0": 5.8, "HISS": 5.1, "HSE06, relaxed": 5.8}, "range_in_decades": 1.1}, "400 °C": {"prefactor_THz": 7.9, "log10_of_the_rate_per_second": {"r²SCAN": 7.7, "HSE06": 7.4, "DD-PBE0": 7.4, "HISS": 6.8, "HSE06, relaxed": 7.4}, "range_in_decades": 0.9}}}]}, {"charge": "0", "start": {"vacant_O_site_in_the_perfect_film": {"its_metals_(and_how_many_O_each_has)": "In at 2.03 Å (5 O), In at 2.06 Å (5 O), In at 2.28 Å (5 O)", "Bader_charge_e": -1.25, "electron's_potential_energy_over_the_mean_at_O_eV": 0.62}, "trapped_electrons": {"of_the_highest_filled_level": "In with 3 O has 22% (and gains 0.62 e), In with 4 O has 20% (and gains 0.52 e)", "closest_of_those_metals": "In–In at 2.88 Å, against 3.59 in the perfect film"}}, "search": "13 relaxations at neighbouring places, 25 NEBs and 25 saddles", "ionising": "It can give electrons to the conduction band. In r²SCAN the lowest such way found has its top 1.62 eV over the start. That is only an upper bound, and has no rate, since the band lies well over its true edge at this k-point.", "hops": [{"hop": "the vacancy moves", "saddles_on_the_way": 1, "film's_change": {"furthest_move": "In by 3.24 Å", "move_over_0.5_Å": "5 In and 10 O", "bonds_broken": "8 In–O and 1 W–O", "bonds_made": "8 In–O"}, "saddle": {"its_unstable_mode_moves_most": "O", "moving_O's_metals": "In at 2.01 Å (4 O), In at 2.14 Å (6 O)", "atoms_within_3.5_Å_of_the_moving_O_xyz": "O 0.00 0.00 0.00; In -1.05 -1.68 0.34; In 0.12 0.27 -2.12; In 2.70 -0.04 -0.35; O -1.21 2.49 0.16; O -1.09 -1.91 -1.79; O 1.65 -1.23 -1.96; O -2.67 -0.41 1.01; W -2.54 1.43 0.67; O -1.01 1.02 2.69; In 1.89 2.20 1.46; O 0.84 2.26 -2.19", "imaginary_wavenumber_cm⁻¹": 154}, "end": {"trapped_electrons": {"of_the_highest_filled_level": "In with 4 O has 39% (and gains 1.00 e)"}, "metals_about_the_emptied_site": "In2W"}, "end_over_the_start_eV": {"r²SCAN": 0.48, "HSE06": 0.58, "DD-PBE0": 0.61, "HISS": 0.91, "HSE06, relaxed": 0.58}, "barrier_eV": {"r²SCAN": 1.35, "HSE06": 1.43, "DD-PBE0": 1.46, "HISS": 1.73, "HSE06, relaxed": 1.44}, "barrier's_range_across_methods": {"eV": 0.38, "percent_of_their_mean": 26}, "zero-point_change_eV": -0.05, "rates": {"100 °C": {"prefactor_THz": 43.0, "log10_of_the_rate_per_second": {"r²SCAN": -4.7, "HSE06": -5.7, "DD-PBE0": -6.1, "HISS": -9.8, "HSE06, relaxed": -5.8}, "range_in_decades": 5.1}, "250 °C": {"prefactor_THz": 38.0, "log10_of_the_rate_per_second": {"r²SCAN": 0.5, "HSE06": -0.2, "DD-PBE0": -0.5, "HISS": -3.1, "HSE06, relaxed": -0.3}, "range_in_decades": 3.7}, "400 °C": {"prefactor_THz": 36.0, "log10_of_the_rate_per_second": {"r²SCAN": 3.4, "HSE06": 2.8, "DD-PBE0": 2.6, "HISS": 0.6, "HSE06, relaxed": 2.8}, "range_in_decades": 2.8}}}], "notes": ["The search went on past any minimum in which its electrons stayed on the same two metals, or in the same lone pair of a Sn, Sb or Ge, and counted that as its own site."]}], "note_on_the_runs": "A run of rough relaxations has up to four, with the time of all and the steps of the longest.", "run_times": ["rough r²SCAN relaxations of a search, in our DFT code, 7 runs (164 atoms): 527 to 3,798 s each on 4 vCPUs (AMD EPYC, Intel Xeon).", "rough r²SCAN bands, with their saddles and descents, in our DFT code, 47 runs (164 atoms): 200 to 10,423 s each on 4 vCPUs (AMD EPYC, Intel Xeon).", "r²SCAN saddle search and single point, in our DFT code, 6 runs (164 atoms): 355 to 1,515 s each on 8 vCPUs (AMD EPYC, AMD EPYC 9755, Intel Xeon).", "single points in HSE06, DD-PBE0, HISS, with the search for lower states, in our DFT code, 8 runs (164 atoms): 44 to 98 s each on one H100.", "HSE06 saddle search and single point, in our DFT code, 4 runs (164 atoms): 40 to 51 s each on one H100.", "r²SCAN relaxation and single point, in our DFT code, 4 runs (164 atoms): 368 to 1,013 s each on 8 vCPUs (AMD EPYC, Intel Xeon).", "HSE06 relaxation and single point, in our DFT code, 4 runs (164 atoms): 25 to 31 s each on one H100.", "the whole cell's rough r²SCAN force constants, by finite differences, in our DFT code, 7 runs (164 atoms): 179 to 277 s each on one H100.", "single points in r²SCAN, HSE06, DD-PBE0, HISS, with the search for lower states, in our DFT code, 2 runs (164 atoms): 47 to 50 s each on one H100."]}